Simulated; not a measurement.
{"property": "binding of a point defect to a dislocation", "host": "Nb", "host_structure": "bcc", "dislocation": "1/2⟨111⟩ 71° mixed dislocation", "burgers_vector": "1/2⟨111⟩, 2.83 Å long", "line": "⟨111⟩", "glide_plane": "{110}", "defect": "Ga in place of Nb", "series": ["Substitutes for Nb, and its vacancy, at the 1/2⟨111⟩ 71° mixed dislocation in Nb, by defect", "Ga in place of Nb at the dislocations of Nb, by dislocation", "Substitutional Ga at the 1/2⟨111⟩ 71° mixed dislocation in bcc elements, by host"], "definition": "The defect's energy in the perfect crystal less that at its best place found at the core, each over the same cell without it, so that a positive value means attraction. The defect is defined by the atoms added and removed, and may take any shape.", "cell": "A periodic cell of 414 atoms, 8.5 Å long along the line, has two straight dislocations of opposite sign. Each lies 19 Å from the nearest other, and the cell was strained to cancel its mean normal stresses across the line, which leaves shear stresses of up to 0.2 GPa. One dislocation takes the defect.", "method": "Plane-wave PAW DFT in our DFT code, at 0 K, with no vibrations or spin–orbit coupling. Every run has a cutoff of 330 eV (the middle of its fade, and below the program's default for many elements) and Gaussian smearing of 0.25 eV. PBEsol relaxed the structures, at its own lattice. The values in r²SCAN and RPBE are single points on those, scaled to each one's own volume. Each supercell's energy follows our DFT code's search for lower electronic states, magnetic ones included. The reference is a perfect supercell of 216 atoms with the same length along the line. Forces are under 0.02 eV/Å, with the atoms over 11 Å across the line from the defect held, on a 1×1×2 k-mesh that is shifted by a quarter step. Half-shifted meshes of 2×2×7 and 3×3×7 in the two cells, run from the same moments with no new search, change PBEsol's binding by +0.09 eV, which is added to each method's value. They also decide between places within 0.08 eV.", "search": "At the core the learned potential PET-MAD made 32 relaxations, from unlike sites and from random leaps. DFT relaxed 3 structures: the lowest of those and some sites picked for their strain or bonding. The perfect crystal was searched likewise, with 1 in DFT.", "known_errors": "This kind of calculation narrowly missed its check against measurements. r²SCAN gave 9 of 13 bindings within a factor of 1.5 (median error 18%), while H in Al, N in Fe, O in Ta and Ag in Al were 36 to 70% too weak. Differences between like cases had 13 of 16 signs right, but a median error of 53%, where 50% was allowed. That covers only the hosts Al, Fe, Ni, Cu, Ag, Ta and W. In a test with embedded-atom potentials, this cell bound a vacancy 14% more strongly in W and 15% more strongly in Fe than a cell over twice as wide. In 5 DFT repeats, a line at least half as long again changed the binding by 0.015 eV (3%) on average. In 11 random cases, a search twice as wide and from another seed changed none by over 0.03 eV (3%). On nine bindings in Al, Cu, Mo and W, eight of them in smaller cells, r²SCAN in VASP differed by 0.012 eV (2%) on average, and by at most 0.035 eV (9%). On 27 in Al, Nb and Ta it differed by 0.029 eV (4%) on average, and most for Fe, whose moments differed too: by 0.12 eV (14%) in Ta, and by 0.23 eV in Nb, where our DFT code found no binding. In 58 tests of r²SCAN, PBEsol and RPBE on small cells, these settings gave forces within 0.5% of those at 600 eV with the default cores.", "binding_energy_eV": {"PBEsol": 0.41, "r²SCAN": 0.44, "RPBE": 0.41}, "agreement": "All find attraction. They span 0.03 eV, or 7% of their mean size.", "by_place": {"about": "PBEsol's binding at each unlike place that it relaxed, on the relaxations' mesh, plus the finer meshes' change of the best place's binding. So the other rows can be 0.1 eV off.", "columns": ["x from the core's middle (Å)", "y", "the clean site's volume (% over the crystal's)", "nearest atoms", "binding (eV)"], "rows": [[1.3, -0.7, -4.1, "11 Nb at 2.59–3.11 Å", 0.41], [14.1, 0.1, -0.1, "14 Nb at 2.82–3.26 Å", -0.01, "between the dislocations"], [1.7, 1.9, 10.0, "12 Nb at 2.75–3.41 Å", -0.17]]}, "structures_in_PBEsol": {"about": "Of the main states. Atoms are given in Å from the guest, with z along the line, and at the core y normal to {110}. The crystal's nearest neighbours are 2.83 Å apart. A Löwdin charge depends on its basis, and suits only a comparison of the two places.", "clean_core": {"atoms_unlike_the_crystal's_by_common_neighbour_analysis_in_2.83_ang_of_line": {"other": 4}}, "at_the_core": {"ang_from_the_core's_middle": 1.5, "side": "the extra half-plane's (compressed)", "clean_site's_Voronoi_volume_percent_over_the_crystal's": -4.1, "nearest_atoms": "11 Nb at 2.59–3.11 Å", "ang_off_its_site": 0.1, "host_atoms_that_moved_over_0.3_bonds": 0, "Lowdin_charge_e": -0.77, "moment_added_to_the_cell_muB": 0.0, "atoms": ["Ga 0.00 0.00 0.00", "Nb 2.42 0.35 0.85", "Nb -2.40 0.15 -1.01", "Nb -1.24 -2.30 0.91", "Nb 1.33 -2.19 -1.05", "Nb 0.01 0.07 2.78", "Nb -0.10 0.10 -2.79", "Nb 0.19 2.52 -1.32", "Nb 0.20 2.51 1.47", "Nb -2.33 0.12 1.76", "Nb 2.33 0.33 -1.96", "Nb 1.33 -2.18 1.78", "Nb -1.25 -2.30 -1.91", "Nb -2.89 2.63 0.24", "Nb 3.18 2.76 -0.27"]}, "in_the_perfect_crystal": {"nearest_atoms": "14 Nb at 2.82–3.24 Å", "ang_off_its_site": 0.0, "host_atoms_that_moved_over_0.3_bonds": 0, "Lowdin_charge_e": -0.81, "moment_added_to_the_cell_muB": 0.0, "atoms": ["Ga 0.00 0.00 0.00", "Nb 0.00 0.00 2.82", "Nb 0.00 0.00 -2.82", "Nb 1.34 -2.32 -0.95", "Nb -1.34 2.32 0.95", "Nb 2.68 0.00 0.95", "Nb -2.68 0.00 -0.95", "Nb -1.34 -2.32 0.95", "Nb 1.34 2.32 -0.95", "Nb 2.64 0.00 -1.87", "Nb -2.64 0.00 1.87", "Nb -1.32 -2.29 -1.87", "Nb 1.32 2.29 1.87", "Nb 1.32 -2.29 1.87", "Nb -1.32 2.29 -1.87"]}}, "run_times": ["PBEsol relaxation of the host alone in the dipole's cell, with a search for lower electronic states, in our DFT code (414 atoms): 89 s on one H100.", "a search of a defect's sites and shapes, with the learned potential PET-MAD, 2 runs (216 to 414 atoms): 67 to 201 s each on 16 vCPUs (AMD EPYC).", "PBEsol relaxation of the defect in the dipole's cell, with a search for lower electronic states, in our DFT code, 3 runs (414 atoms): 83 to 91 s each on one H100.", "PBEsol single point of the host alone in the dipole's cell, on a finer mesh, in our DFT code (414 atoms): 35 s on one H100.", "PBEsol single point of the defect in the dipole's cell, on a finer mesh, in our DFT code (414 atoms): 35 s on one H100.", "r²SCAN single point of the defect in the dipole's cell, with a search for lower electronic states, in our DFT code (414 atoms): 130 s on one H100.", "r²SCAN single point of the host alone in the dipole's cell, with a search for lower electronic states, in our DFT code (414 atoms): 125 s on one H100.", "RPBE single point of the defect in the dipole's cell, with a search for lower electronic states, in our DFT code (414 atoms): 75 s on one H100.", "RPBE single point of the host alone in the dipole's cell, with a search for lower electronic states, in our DFT code (414 atoms): 71 s on one H100.", "PBEsol relaxation of the host alone in the perfect supercell, with a search for lower electronic states, in our DFT code (216 atoms): 707 s on 16 vCPUs (AMD EPYC).", "PBEsol relaxation of the defect in the perfect supercell, with a search for lower electronic states, in our DFT code (216 atoms): 27 s on one H100.", "PBEsol single point of the host alone in the perfect supercell, on a finer mesh, in our DFT code (216 atoms): 22 s on one H200.", "PBEsol single point of the defect in the perfect supercell, on a finer mesh, in our DFT code (216 atoms): 36 s on one H100.", "r²SCAN single point of the defect in the perfect supercell, with a search for lower electronic states, in our DFT code (216 atoms): 41 s on one H100.", "r²SCAN single point of the host alone in the perfect supercell, with a search for lower electronic states, in our DFT code (216 atoms): 1,597 s on 16 vCPUs (AMD EPYC).", "RPBE single point of the defect in the perfect supercell, with a search for lower electronic states, in our DFT code (216 atoms): 26 s on one H100.", "RPBE single point of the host alone in the perfect supercell, with a search for lower electronic states, in our DFT code (216 atoms): 891 s on 16 vCPUs (AMD EPYC)."]}